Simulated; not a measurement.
{"material": "P6/mmm NbB₂(11-20) on Fm-3m RbBr(100)", "family": "metals on semiconductors and insulators", "design": {"substrate": "RbBr", "film": "NbB2", "fit": 1}, "method": "One abrupt interface between two stoichiometric slabs in vacuum, at 0 K, with the film strained to the substrate. Indices are on the axes of each space group's standard setting. Each crystal was relaxed beforehand in r²SCAN+rVV10 in VASP. The learned potential PET-MAD ranked its faces and endings, and with D3 chose the arrangement, and but for magnetic metals and some other magnets set the film's thinning and inner displacements and each slab's far face, which DFT holds as they are. r²SCAN+rVV10 in our DFT code (PAW, 480 eV, dipole correction) relaxed up to 6 Å on each side of the interface, and the same atoms of each slab alone, for up to three pairs of endings. The values are those of the pair with the highest work of separation less the cost of its two cuts, which is the potential's less what the bare slabs gain in DFT. Band edges are those of the unstrained bulk crystals in HSE06, plus any spin–orbit shift from r²SCAN in VASP, lined up by the atoms' potentials in each slab's middle, and followed to the interface along any field there.", "check_against_measurements": {"summary": "The barriers were compared with published measurements on 249 pairs, whatever face was measured and with a pair's two barriers related by its measured gap, and were 0.45 eV off for electrons and 0.53 for holes (root mean square), with the largest misses on wide gaps. Their differences between two substrates under one metal beat predicting none, though for electrons only narrowly without the gaps of over 5 eV, but those between two metals on one substrate didn't: they were 0.44 eV off against 0.38, though 70% of those measured at 0.2 eV or more had the right sign. The works were compared with those of 62 pairs, mostly from liquid drops on ceramics or glass and then raised by 28% (the median by which the solid metals' calculated surface energies exceed their liquids' measured surface tensions), and were 0.76 J/m² too high on average, most of all on nitrides, SiC and diamond, and their differences were worse than predicting none (1.04 against 0.54 J/m²). The dipole is unchecked. Where two metals' barriers were calculated to differ by 0.65 eV or more, the measured difference was typically a third of that, so a ranking of metals is the calculation's, and may not hold in real contacts. The 25 electron barriers that were calculated at 0.6 eV or less, with 1.5 eV or more for holes, were 0.5 eV too low on average. About a fifth of the library was added after this comparison: most of its magnets, ordered alloys and semimetals, every crystal of over 24 atoms, and those with Pr, Nd or a noble gas. Eleven electron barriers with those metals, seven of them Cr's, were then 0.77 eV off, or 0.43 without Cr on BN, which was 2.2 eV too low. Three more were stopped unfinished.", "properties": {"electron barrier": {"bar": "missed, with an error in a change of substrate of 0.63 eV, against a bar of 0.40 and 1.31 for predicting no change", "least_change_taken_as_resolved": "0.65 eV"}, "hole barrier": {"bar": "missed, with an error in a change of substrate of 0.80 eV, against a bar of 0.40 and 1.71 for predicting no change", "least_change_taken_as_resolved": "0.8 eV"}}, "failed": {"a barrier's change between two metals on one substrate": "an error of 0.44 eV, against a bar of 0.40 and 0.38 for predicting no change", "work of separation": "an error in a change of 1.04 J/m², against a bar of 0.45 and 0.54 for predicting no change"}}, "known_limit": "Against measurements of liquid metals on crystals with a gap, this method's works of separation did worse than predicting no change. They are those of ideal, clean faces, and can be many times the measured ones, above all on diamond, SiC and nitrides. Our DFT code often warns that a k-mesh, which is shifted off Γ, lacks the crystal's symmetry. For 107 bulk crystals with that warning, the HSE06 gaps were within 0.1 eV of VASP's. Its effect on the slabs is untested.", "warnings": ["Nothing tests how far the two crystals would react in time, or whether this interface could be grown. Other faces, endings or oxygen contents can give very different values."], "substrate": {"formula": "RbBr", "space_group": "Fm-3m", "lattice_lengths_A": [6.857, 6.857, 6.857], "face": "(100)", "cells_in_the_ending": 1, "outer_planes_before_relaxing": "RbBr, RbBr at 3.4 Å", "on_the_relaxed_bare_face": "each element's outermost atom lies at a depth of 0.0 Å for Br and 0.0 Å for Rb", "hse06_gap_eV": 5.36, "r2scan_rvv10_gap_without_spin_orbit_coupling_eV": 4.85, "spin_orbit_coupling_included": true, "bare_ionisation_energy_eV": 6.39, "bare_electron_affinity_eV": 1.03}, "film": {"formula": "NbB2", "space_group": "P6/mmm", "lattice_lengths_A": [3.098, 3.098, 3.32], "face": "(11-20)", "cells_in_the_ending": 1, "outer_planes_before_relaxing": "NbB₂, NbB₂ at 1.5 Å", "on_the_relaxed_bare_face": "each element's outermost atom lies at a depth of 0.0 Å for B and 0.1 Å for Nb", "note": "The lattice lengths are the unstrained crystal's, and the bare levels the strained film's.", "bare_work_function_eV": 4.76}, "fit": "4 cells of NbB₂(11-20) on 3 of RbBr(100), with [0001] along [001], in 70.5 Å² and 132 atoms; the film is strained by +3.3% and −4.2% in the plane and −0.3% along its normal", "values": {"electron_barrier_eV": 1.76, "hole_barrier_eV": 3.6, "work_of_separation_J_per_m2": 0.54, "shortest_distance_across_A": 2.87, "interface_dipole_eV": 1.98}, "standard_errors": {}, "definitions": {"electron_barrier_eV": "The substrate's conduction edge less the Fermi level.", "hole_barrier_eV": "The Fermi level less the substrate's valence edge.", "work_of_separation_J_per_m2": "The energy to part the interface into two relaxed slabs, with the film still strained.", "shortest_distance_across_A": "The shortest distance between an atom of the substrate and one of the film.", "interface_dipole_eV": "How far joining raises the film's levels against the substrate's, from where a common vacuum level puts them."}, "search": ["the learned potential PET-MAD, with D3's dispersion, relaxed 32 placings, and has a work of separation of 0.51 J/m² for this one", "RbBr ends, before relaxing and in one cell of its face, in RbBr, RbBr at 3.4 Å", "NbB₂ ends, before relaxing and in one cell of its face, in NbB₂, NbB₂ at 1.5 Å"], "other_endings": [], "bonding": "shortest distance across 2.87 Å (Nb–Br, the film's atom first); contacts within 1.17 times their covalent radii and 0.7 Å of both atoms' shortest: Nb–Br 4.3 per nm² at 2.87–3.04 Å, Nb–Rb 4.3 per nm² at 3.20–3.53 Å, B–Rb 5.7 per nm² at 3.33–3.34 Å", "structure": {"cell_A": [[4.848, 4.848, 0.0], [-9.697, 4.848, 0.0], [0.0, 0.0, 44.8]], "symbols": "Rb Br Rb Br Rb Br Rb Br Rb Br Rb Br Rb Br Rb Br Rb Br Rb Br Rb Br Rb Br Rb Br Rb Br Rb Br Rb Br Rb Br Rb Br Nb B B Nb B B Nb B B Nb B B Nb B B Nb B B Nb B B Nb B B Nb B B Nb B B Nb B B Nb B B Nb B B Nb B B Nb B B Nb B B Nb B B Nb B B Nb B B Nb B B Nb B B Nb B B Nb B B Nb B B Nb B B Nb B B Nb B B Nb B B Nb B B Nb B B Nb B B Nb B B", "substrate_atoms": 36, "positions_from_the_learned_potential_A": [[-2.42, 7.27, 7.04], [-4.85, 4.85, 7.04], [-4.84, 4.86, 10.46], [-2.43, 7.27, 10.47], [-2.42, 7.27, 13.9], [-4.85, 4.85, 13.9], [-4.85, 4.85, 17.33], [-2.42, 7.27, 17.33], [-2.49, 7.31, 20.83], [-4.82, 4.79, 20.76], [-4.67, 4.64, 24.18], [-2.79, 7.61, 24.29], [2.42, 2.42, 7.04], [4.85, 4.85, 7.04], [-9.69, 4.86, 10.46], [2.42, 2.42, 10.47], [2.42, 2.42, 13.9], [0.0, 0.0, 13.9], [0.0, 0.0, 17.33], [-7.27, 7.27, 17.33], [-7.23, 7.2, 20.78], [4.79, 4.87, 20.76], [-0.21, 0.19, 24.17], [-6.95, 6.93, 24.25], [-2.42, 2.42, 7.04], [-0.0, 4.85, 7.04], [0.01, 4.86, 10.46], [-2.43, 2.42, 10.47], [-2.42, 2.42, 13.9], [0.0, 4.85, 13.9], [0.0, 4.85, 17.33], [-2.42, 2.42, 17.33], [-2.44, 2.41, 20.66], [-0.01, 4.83, 20.8], [0.1, 4.73, 24.06], [-2.43, 2.42, 24.17], [1.8, 3.02, 37.7], [-0.63, 3.04, 37.76], [-7.89, 5.44, 37.76], [-6.08, 6.06, 36.27], [1.19, 1.21, 36.24], [-0.02, 2.42, 36.24], [1.8, 3.03, 34.7], [-0.63, 3.03, 34.69], [-7.9, 5.45, 34.69], [-6.08, 6.06, 33.16], [1.2, 1.21, 33.16], [-0.02, 2.42, 33.16], [1.8, 3.03, 31.61], [-0.63, 3.02, 31.62], [-7.9, 5.45, 31.62], [-6.08, 6.06, 30.08], [1.19, 1.2, 30.09], [-0.02, 2.42, 30.09], [1.81, 3.02, 28.51], [-0.64, 3.01, 28.53], [-7.91, 5.44, 28.54], [-0.02, 4.85, 27.15], [1.17, 1.2, 27.03], [0.0, 2.42, 27.0], [-4.26, 4.24, 37.7], [-6.69, 4.25, 37.76], [0.6, 6.65, 37.76], [-2.44, 2.42, 36.27], [-0.02, 7.27, 36.24], [-6.08, 3.63, 36.24], [-4.26, 4.24, 34.7], [-6.69, 4.24, 34.69], [0.59, 6.66, 34.69], [-2.44, 2.42, 33.16], [-0.02, 7.27, 33.16], [-6.08, 3.64, 33.16], [-4.26, 4.24, 31.61], [-6.68, 4.24, 31.62], [0.59, 6.67, 31.62], [-2.44, 2.42, 30.08], [-0.02, 7.27, 30.09], [-6.08, 3.64, 30.09], [-4.27, 4.24, 28.51], [-6.68, 4.25, 28.54], [0.6, 6.68, 28.53], [-6.12, 6.09, 27.04], [-0.04, 7.27, 27.0], [-6.05, 3.64, 27.04], [-0.63, 0.6, 37.7], [1.79, 5.46, 37.76], [-5.46, 7.86, 37.76], [-3.65, 8.48, 36.27], [3.62, 3.63, 36.24], [2.4, 4.85, 36.24], [-0.62, 0.6, 34.7], [1.8, 5.45, 34.69], [-5.48, 7.88, 34.69], [-3.65, 8.48, 33.16], [3.62, 3.63, 33.16], [2.4, 4.85, 33.16], [-0.62, 0.6, 31.61], [1.8, 5.45, 31.62], [-5.47, 7.88, 31.62], [-3.65, 8.48, 30.08], [3.62, 3.63, 30.09], [2.41, 4.85, 30.09], [-0.62, 0.6, 28.5], [1.82, 5.46, 28.53], [-5.47, 7.89, 28.54], [-2.44, 2.42, 27.0], [3.63, 3.66, 27.03], [2.41, 4.82, 27.0], [-1.84, 6.66, 37.7], [-4.27, 6.67, 37.76], [-1.83, 4.23, 37.76], [-0.02, 4.85, 36.27], [-2.44, 4.84, 36.24], [-3.66, 6.06, 36.24], [-1.84, 6.66, 34.7], [-4.26, 6.66, 34.69], [-1.84, 4.24, 34.69], [-0.02, 4.85, 33.16], [-2.44, 4.84, 33.16], [-3.66, 6.06, 33.16], [-1.84, 6.67, 31.61], [-4.26, 6.66, 31.62], [-1.84, 4.24, 31.62], [-0.02, 4.85, 30.1], [-2.45, 4.84, 30.09], [-3.66, 6.06, 30.09], [-1.84, 6.67, 28.51], [-4.27, 6.65, 28.54], [-1.86, 4.23, 28.53], [-3.62, 8.44, 27.04], [-2.45, 4.87, 27.0], [-3.66, 6.03, 27.04]], "relaxed_positions_A": [[-2.42, 7.27, 7.04], [-4.85, 4.85, 7.04], [-4.84, 4.86, 10.46], [-2.43, 7.27, 10.47], [-2.42, 7.27, 13.9], [-4.85, 4.85, 13.9], [-4.85, 4.85, 17.33], [-2.42, 7.27, 17.33], [-2.48, 7.31, 20.83], [-4.81, 4.79, 20.72], [-4.68, 4.66, 24.16], [-2.79, 7.62, 24.27], [2.42, 2.42, 7.04], [4.85, 4.85, 7.04], [-9.69, 4.86, 10.46], [2.42, 2.42, 10.47], [2.42, 2.42, 13.9], [0.0, 0.0, 13.9], [0.0, 0.0, 17.33], [-7.27, 7.27, 17.33], [-7.22, 7.2, 20.8], [4.8, 4.88, 20.72], [-0.21, 0.18, 24.16], [-6.96, 6.93, 24.23], [-2.42, 2.42, 7.04], [-0.0, 4.85, 7.04], [0.01, 4.86, 10.46], [-2.43, 2.42, 10.47], [-2.42, 2.42, 13.9], [0.0, 4.85, 13.9], [0.0, 4.85, 17.33], [-2.42, 2.42, 17.33], [-2.43, 2.41, 20.67], [-0.0, 4.83, 20.72], [0.1, 4.72, 23.98], [-2.44, 2.42, 24.13], [1.8, 3.02, 37.72], [-0.63, 3.04, 37.78], [-7.89, 5.44, 37.78], [-6.08, 6.06, 36.3], [1.19, 1.2, 36.27], [-0.02, 2.42, 36.27], [1.8, 3.03, 34.72], [-0.63, 3.02, 34.72], [-7.9, 5.45, 34.72], [-6.08, 6.06, 33.19], [1.2, 1.21, 33.19], [-0.02, 2.42, 33.19], [1.8, 3.03, 31.62], [-0.61, 3.03, 31.64], [-7.91, 5.45, 31.64], [-6.09, 6.06, 30.11], [1.19, 1.2, 30.1], [-0.03, 2.42, 30.09], [1.8, 3.02, 28.51], [-0.64, 3.0, 28.54], [-7.91, 5.44, 28.53], [-0.02, 4.85, 27.18], [1.16, 1.2, 27.03], [-0.01, 2.41, 27.01], [-4.26, 4.24, 37.72], [-6.69, 4.25, 37.78], [0.6, 6.65, 37.78], [-2.44, 2.42, 36.3], [-0.02, 7.26, 36.27], [-6.08, 3.63, 36.27], [-4.26, 4.24, 34.72], [-6.69, 4.24, 34.72], [0.58, 6.66, 34.72], [-2.44, 2.42, 33.19], [-0.02, 7.27, 33.19], [-6.08, 3.63, 33.19], [-4.26, 4.24, 31.62], [-6.68, 4.24, 31.64], [0.58, 6.66, 31.64], [-2.44, 2.42, 30.11], [-0.01, 7.27, 30.09], [-6.08, 3.64, 30.1], [-4.26, 4.24, 28.52], [-6.68, 4.25, 28.53], [0.61, 6.69, 28.54], [-6.13, 6.11, 27.04], [-0.03, 7.28, 27.01], [-6.04, 3.64, 27.03], [-0.63, 0.6, 37.72], [1.79, 5.46, 37.78], [-5.46, 7.86, 37.78], [-3.66, 8.48, 36.3], [3.62, 3.63, 36.27], [2.4, 4.84, 36.27], [-0.62, 0.6, 34.72], [1.8, 5.45, 34.72], [-5.48, 7.87, 34.72], [-3.65, 8.48, 33.19], [3.62, 3.63, 33.19], [2.4, 4.85, 33.19], [-0.63, 0.6, 31.62], [1.81, 5.45, 31.64], [-5.48, 7.87, 31.64], [-3.65, 8.48, 30.11], [3.63, 3.63, 30.09], [2.41, 4.85, 30.09], [-0.62, 0.6, 28.52], [1.82, 5.47, 28.54], [-5.46, 7.89, 28.53], [-2.44, 2.42, 27.0], [3.63, 3.68, 27.03], [2.41, 4.82, 27.0], [-1.84, 6.66, 37.72], [-4.27, 6.67, 37.78], [-1.83, 4.22, 37.78], [-0.02, 4.84, 36.3], [-2.44, 4.84, 36.27], [-3.66, 6.06, 36.27], [-1.84, 6.66, 34.72], [-4.26, 6.66, 34.72], [-1.84, 4.24, 34.72], [-0.02, 4.85, 33.19], [-2.44, 4.84, 33.19], [-3.66, 6.06, 33.19], [-1.84, 6.66, 31.62], [-4.25, 6.66, 31.64], [-1.84, 4.24, 31.64], [-0.02, 4.84, 30.08], [-2.44, 4.84, 30.09], [-3.66, 6.06, 30.09], [-1.84, 6.67, 28.51], [-4.28, 6.65, 28.53], [-1.86, 4.22, 28.54], [-3.61, 8.43, 27.03], [-2.44, 4.87, 27.01], [-3.67, 6.01, 27.03]], "largest_force_eV_per_A": 0.03}, "run_times": ["structure search with the learned potential PET-MAD and D3 (132 atoms): 176 s on 16 vCPUs (AMD EPYC).", "r²SCAN+rVV10 potentials and edges of a bulk crystal in our DFT code (2 atoms): 4 s on 16 vCPUs (AMD EPYC).", "HSE06 band edges of a bulk crystal in our DFT code (2 atoms): 5 s on 16 vCPUs (AMD EPYC).", "r²SCAN+rVV10 relaxation of a slab in our DFT code, 3 runs (36 to 132 atoms): 33 to 293 s each on 16 vCPUs (Intel Xeon).", "r²SCAN+rVV10 single point of a slab in our DFT code, 3 runs (36 to 132 atoms): 66 to 285 s each on 16 vCPUs (Intel Xeon)."]}